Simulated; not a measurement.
{"formula": "K10Be4O9", "space_group": "P-1", "property": "orbital make-up of the electronic states", "method": {"name": "r²SCAN, with Löwdin's projections of the states", "program": "our DFT code", "known_error": "In our tests on 61 crystals, our DFT code and VASP agreed within 0.05 eV on a centre and 1 point on a share nine times in ten, but another choice of orbitals often changes a share by 10 to 60% of itself, and typically moves a centre by 0.1 eV, or by 0.3 for an early metal's d and 0.7 for a metal's p."}, "notes": ["Our DFT code projects the states on free atoms' orbitals, made orthogonal by Löwdin's method, and our own script averages over energy, so counts and shares are approximate.", "A shell's centre is the mean energy of the middle 80% of its filled states, over all its element's atoms, and its marks are the means around their 10% and 90% points. Its count includes its share of the bonds, so a formally empty shell has one too.", "What a shell has below the lowest energy that is counted, as in the 2s bands of N, O and F, is left out, so its count can be short.", "Energies are from the valence-band top, and states are counted down to −12 eV, or −17 for K 3p. A shell may have gaps between its marks, so its centre is a mean and needn't be a level. Weight in a distant band can pull a mark far out, and the centre too.", "The shares of the highest filled and the lowest empty state are means over any states that are degenerate with them. Those within 0.3 eV can differ, since a flatter band nearby can outweigh that state.", "The remaining notes are on the crystal's structure and ground state.", "The gap in r²SCAN is typically 20 to 30% too narrow, by our tests."], "caution": "Some of these results are doubtful; see the notes after them.", "structure": {"cell": {"a": 6.393, "b": 8.246, "c": 8.354, "alpha": 115.23, "beta": 108.17, "gamma": 91.96}, "sites": [["K", "2i", 0.0343, 0.0028, 0.3205], ["K", "2i", 0.0853, 0.4526, 0.8349], ["K", "2i", 0.2437, 0.4371, 0.5006], ["K", "2i", 0.3991, 0.2465, 0.0415], ["K", "2i", 0.4356, 0.8829, 0.63], ["Be", "2i", 0.1453, 0.8474, 0.9578], ["Be", "2i", 0.4341, 0.7146, 0.2408], ["O", "1a", 0, 0, 0], ["O", "2i", 0.1818, 0.7554, 0.7668], ["O", "2i", 0.2625, 0.7935, 0.1196], ["O", "2i", 0.3124, 0.196, 0.675], ["O", "2i", 0.3445, 0.5656, 0.2813]], "relaxed_in": "r²SCAN", "starting_structure": "a guess, made by putting other elements into another crystal's structure, and relaxing or resizing it with learned potentials"}, "values": {"filled_shells": {"K 3p": {"electrons_per_atom": 5.9, "centre_eV": -13.08, "lower_mark_eV": -13.6, "upper_mark_eV": -12.6}, "O 2p": {"electrons_per_atom": 5.2, "centre_eV": -1.37, "lower_mark_eV": -3.3, "upper_mark_eV": -0.3}}, "shares_within_0.3_eV_of_the_valence_band_top_percent": {"O 2p": 95, "the rest": 5}, "shares_within_0.3_eV_of_the_conduction_band_bottom_percent": {"O 2p": 3, "the rest": 97}, "shares_of_the_highest_filled_state_percent": {"O 2p": 95, "the rest": 5}, "shares_of_the_lowest_empty_state_percent": {"the rest": 100}}, "ground_state": {"method": "r²SCAN", "program": "our DFT code", "energy_above_hull_meV_per_atom": 6, "magnetic_order": "none"}, "notes_on_the_results": {"notes": ["The highest energy at which K 3p holds most of the states is −12.42 eV, and the next band begins 7.75 eV above that.", "The rest of the states lies in shells that aren't named, such as most elements' outer s, or in no orbital, as between the atoms. At the conduction-band bottom it is so large that the named shells are a poor description. Most metals' empty p shells aren't projected on, so their neighbours' counts and shares take in part of that weight."]}, "run_times": {"this_property": ["Our DFT code, r²SCAN single point with density of states (23 atoms, 80 k-points, 640-point k-mesh for the density of states): 2.9 min on 16 vCPUs (Intel Xeon)."]}}